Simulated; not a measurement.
{"property": "segregation of a dopant, solute or vacancy to a planar fault", "host": "Au", "host_structure": "fcc", "fault": "intrinsic stacking fault on (1 1 1)", "guest": "interstitial C", "series": ["Interstitials at the intrinsic stacking fault on (1 1 1) in fcc Au"], "definition": "A segregation energy is that of the cell with the guest at a site, less that with it at the reference, 12.5 Å from the fault's middle. A negative one means that the fault binds the guest.", "method": "r²SCAN in VASP 6.6.1, with plane waves and PAW, in a fixed periodic cell of 132 sites, in which the faults lie 26 Å apart and the guest 10.1 Å from its images. The learned potential PET-MAD, which knows no charge, relaxed 11 starts, in the empty spheres near the fault and far from it. r²SCAN relaxed every atom from 6 starts, among them the potential's lowest forms, with no shake to break a start's symmetry. It took the PAW files Au and C, and our own optimiser moved the atoms. Any Bader charges are critic2's, on VASP's grid, and any moments are within the PAW spheres. The plane waves had a cutoff of 500 eV, with Gaussian smearing of 0.2 eV, and energies are taken to zero width. It was relaxed on 4×4×1 k-points, and its energy is on 6×6×2. Each final structure was run with and without spin, on the coarser mesh, and the lower state kept. PBEsol and RPBE repeated the main sites as single points on r²SCAN's structures, at 500 and 500 eV. The structures were scaled by 0.989 for PBEsol and 1.017 for RPBE, which brings the pure host to that functional's own volume. There is no spin–orbit coupling, and no vibration or temperature. Neighbours are listed out to 3.56 Å, or to 1.22 times the nearest one's distance if that is more. The clean fault's and the perfect crystal's values are from smaller cells, with their own meshes and cutoffs.", "known_errors": "These segregation energies haven't been checked against measurements. Wider or longer cells, or denser k-meshes, moved the energies of ten substitutional solutes in nonmagnetic elemental metals by 0.005 eV (5%) on average, and at most by 0.02. Larger cells weren't tried in compounds. A search with three times the starts and no symmetry changed one of 13 cases drawn at random, none of them an interstitial, by over 0.01 eV. That was Ni in TiN, by 0.06, which can leave its site in several directions. A metal's expansion is an estimate, corrected by the finer mesh's stress and a guessed stiffness, and can differ by 0.05 Å from its relaxed structure's. Any checks and tests that are quoted were made in another program, our DFT code, on like cells. On six nonmagnetic solutes in metals, the two programs' segregation energies differed on average by 0.005 eV (6%) in r²SCAN, and 0.006 (9%) in PBEsol and RPBE.", "segregation_energy_on_the_lowest_site_found_in_the_fault's_own_layers_eV": {"r2SCAN": -0.25, "PBEsol": -0.404, "RPBE": -0.161}, "agreement": "The methods agree on the sign. They span 0.243, or 89% of their mean size.", "sites": [{"height_ang": 0.0, "segregation_energy_eV": {"r2SCAN": -0.25, "PBEsol": -0.404, "RPBE": -0.161}, "r2SCAN": {"neighbours_ang": "6 Au at 2.192", "bader_charge_e": -0.5, "segregation_on_the_coarser_mesh_eV": -0.332}}, {"height_ang": 0.72, "segregation_energy_eV": {"r2SCAN": -0.041}, "r2SCAN": {"neighbours_ang": "3 Au at 2.033, 1 Au at 2.084, 1 Au at 2.935, 3 Au at 3.344, 6 Au at 3.544", "bader_charge_e": -0.3, "segregation_on_the_coarser_mesh_eV": -0.043}}, {"height_ang": 2.29, "segregation_energy_eV": {"r2SCAN": -0.04}, "r2SCAN": {"neighbours_ang": "3 Au at 2.161, 3 Au at 2.217, 3 Au at 3.551", "bader_charge_e": -0.5, "segregation_on_the_coarser_mesh_eV": -0.038}}, {"height_ang": 4.22, "segregation_energy_eV": {"r2SCAN": -0.032}, "r2SCAN": {"neighbours_ang": "4 Au at 2.032, 3 Au at 3.394, 6 Au at 3.441, 3 Au at 3.499", "bader_charge_e": -0.3, "segregation_on_the_coarser_mesh_eV": -0.035}}, {"height_ang": 11.94, "segregation_energy_eV": {"r2SCAN": 0.213}, "r2SCAN": {"neighbours_ang": "6 Au at 2.180", "bader_charge_e": -0.5, "segregation_on_the_coarser_mesh_eV": 0.224}}, {"height_ang": -12.5, "role": "the reference", "stands_at_eV": 0.0, "r2SCAN": {"neighbours_ang": "4 Au at 2.032, 3 Au at 3.400, 6 Au at 3.437, 3 Au at 3.498", "bader_charge_e": -0.3}}], "relaxation_volume_at_the_reference_from_the_cell's_pressure_r2SCAN_ang3": 13.8, "clean_fault_r2SCAN": {"energy_mJ_per_m2": 30.9, "expansion_along_the_normal_ang": 0.04, "volume_for_each_site_ang3": 17.6}, "perfect_crystal_r2SCAN": {"space_group": "Fm-3m (225)", "unstrained_cell_to_which_the_indices_refer": {"a_ang": 4.127, "b_ang": 4.127, "c_ang": 4.127, "alpha": 90.0, "beta": 90.0, "gamma": 90.0}, "bulk_modulus_at_fixed_shape_and_sites_GPa": 155}, "structures_r2SCAN": {"about": "The atoms are those nearest the guest, in Å from it, with z along the fault's normal.", "cell_ang": [[8.754, -5.054, 0.0], [0.0, 10.108, 0.0], [0.0, 0.0, 26.255]], "at_a_height_of_0.0_ang": ["C 0.000 0.000 0.000", "Au 1.547 0.893 -1.270", "Au -1.547 -0.893 1.270", "Au 0.000 -1.787 -1.270", "Au 1.547 -0.893 1.270", "Au -1.547 0.893 -1.270", "Au 0.000 1.787 1.270", "Au 2.931 1.692 1.234", "Au -2.931 -1.692 -1.234", "Au 0.000 -3.385 1.234", "Au 2.931 -1.692 -1.234", "Au -2.931 1.692 1.234", "Au 0.000 3.385 -1.234", "Au 1.460 0.843 3.632", "Au -1.460 -0.843 -3.632", "Au 1.460 -0.843 -3.632", "Au 0.000 -1.686 3.632", "Au 0.000 1.686 -3.632", "Au -1.460 0.843 3.632", "Au 1.467 -4.236 -1.210", "Au 2.935 -3.389 1.210", "Au -2.935 3.389 -1.210", "Au -1.467 4.236 1.210", "Au 2.935 1.695 -3.611", "Au -2.935 -1.695 3.611", "Au 0.000 -3.389 -3.611", "Au 2.935 -1.695 3.611", "Au -2.935 1.695 -3.611", "Au 0.000 3.389 3.611"], "at_the_reference": ["C 0.000 0.000 0.000", "Au 0.000 0.000 2.030", "Au -1.648 0.951 -0.718", "Au 0.000 -1.902 -0.718", "Au 1.648 0.951 -0.718", "Au -2.891 -1.669 -0.644", "Au 2.891 -1.669 -0.644", "Au 0.000 3.339 -0.644", "Au 1.480 2.536 1.788", "Au 2.936 0.014 1.788", "Au -1.456 -2.550 1.788", "Au 1.456 -2.550 1.788", "Au -2.936 0.014 1.788", "Au -1.480 2.536 1.788", "Au -1.463 -0.845 -3.063", "Au 0.000 1.690 -3.063", "Au 1.463 -0.845 -3.063", "Au -2.989 3.410 -0.642", "Au 1.459 -4.294 -0.642", "Au -1.487 -0.859 4.247", "Au 0.000 1.717 4.247", "Au 1.487 -0.859 4.247", "Au 2.977 1.719 -3.087", "Au 0.000 -3.438 -3.087", "Au -2.977 1.719 -3.087", "Au -4.353 -2.513 1.768", "Au 0.000 5.027 1.768", "Au 4.353 -2.513 1.768", "Au 2.915 1.683 4.166", "Au 0.000 -3.366 4.166"]}, "run_times": ["r²SCAN relaxation of the perfect crystal, in VASP (1 atoms): 424 s on 16 vCPUs (AMD EPYC).", "r²SCAN relaxation of a fault, with single points of it and of the perfect crystal, in VASP (11 atoms): 1,993 s on 32 vCPUs (AMD EPYC).", "a search of a guest's sites and forms on the learned potential PET-MAD (132 atoms): 44 s on 16 vCPUs (AMD EPYC).", "r²SCAN runs of the wide cell without a guest, in VASP, 2 runs (132 atoms): 7,513 to 7,527 s each on 32 vCPUs (AMD EPYC).", "r²SCAN relaxation and single point of a guest at one site, in VASP, 6 runs (133 atoms): 8,506 to 16,554 s each on 32 vCPUs (AMD EPYC, Intel Xeon).", "PBEsol search for the perfect crystal's volume, in VASP (1 atoms): 59 s on 16 vCPUs (Intel Xeon).", "PBEsol single points on r²SCAN's structures, in VASP, 2 runs (133 atoms): 7,084 to 7,254 s each on 32 vCPUs (AMD EPYC).", "RPBE search for the perfect crystal's volume, in VASP (1 atoms): 77 s on 16 vCPUs (Intel Xeon).", "RPBE single points on r²SCAN's structures, in VASP, 2 runs (133 atoms): 7,337 to 7,589 s each on 32 vCPUs (AMD EPYC)."]}